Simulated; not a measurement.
{"material": "P-3m1 HfTe₂(0001) on I-42d ZnSnAs₂(110)", "family": "metals on semiconductors and insulators", "design": {"substrate": "ZnSnAs2", "film": "HfTe2", "fit": 1}, "method": "One abrupt interface between two stoichiometric slabs in vacuum, at 0 K, with the film strained to the substrate. Indices are on the axes of each space group's standard setting. Each crystal was relaxed beforehand in r²SCAN+rVV10 in VASP. The learned potential PET-MAD ranked its faces and endings, and with D3 chose the arrangement, and but for magnetic metals and some other magnets set the film's thinning and inner displacements and each slab's far face, which DFT holds as they are. r²SCAN+rVV10 in our DFT code (PAW, 480 eV, dipole correction) relaxed up to 6 Å on each side of the interface, and the same atoms of each slab alone, for up to three pairs of endings. The values are those of the pair with the highest work of separation less the cost of its two cuts, which is the potential's less what the bare slabs gain in DFT. Band edges are those of the unstrained bulk crystals in HSE06, plus any spin–orbit shift from r²SCAN in VASP, lined up by the atoms' potentials in each slab's middle, and followed to the interface along any field there.", "check_against_measurements": {"summary": "The barriers were compared with published measurements on 249 pairs, whatever face was measured and with a pair's two barriers related by its measured gap, and were 0.45 eV off for electrons and 0.53 for holes (root mean square), with the largest misses on wide gaps. Their differences between two substrates under one metal beat predicting none, though for electrons only narrowly without the gaps of over 5 eV, but those between two metals on one substrate didn't: they were 0.44 eV off against 0.38, though 70% of those measured at 0.2 eV or more had the right sign. The works were compared with those of 62 pairs, mostly from liquid drops on ceramics or glass and then raised by 28% (the median by which the solid metals' calculated surface energies exceed their liquids' measured surface tensions), and were 0.76 J/m² too high on average, most of all on nitrides, SiC and diamond, and their differences were worse than predicting none (1.04 against 0.54 J/m²). The dipole is unchecked. Where two metals' barriers were calculated to differ by 0.65 eV or more, the measured difference was typically a third of that, so a ranking of metals is the calculation's, and may not hold in real contacts. The 25 electron barriers that were calculated at 0.6 eV or less, with 1.5 eV or more for holes, were 0.5 eV too low on average. About a fifth of the library was added after this comparison: most of its magnets, ordered alloys and semimetals, every crystal of over 24 atoms, and those with Pr, Nd or a noble gas. Eleven electron barriers with those metals, seven of them Cr's, were then 0.77 eV off, or 0.43 without Cr on BN, which was 2.2 eV too low. Three more were stopped unfinished.", "properties": {"electron barrier": {"bar": "missed, with an error in a change of substrate of 0.63 eV, against a bar of 0.40 and 1.31 for predicting no change", "least_change_taken_as_resolved": "0.65 eV"}, "hole barrier": {"bar": "missed, with an error in a change of substrate of 0.80 eV, against a bar of 0.40 and 1.71 for predicting no change", "least_change_taken_as_resolved": "0.8 eV"}}, "failed": {"a barrier's change between two metals on one substrate": "an error of 0.44 eV, against a bar of 0.40 and 0.38 for predicting no change", "work of separation": "an error in a change of 1.04 J/m², against a bar of 0.45 and 0.54 for predicting no change"}}, "known_limit": "Against measurements of liquid metals on crystals with a gap, this method's works of separation did worse than predicting no change. They are those of ideal, clean faces, and can be many times the measured ones, above all on diamond, SiC and nitrides. Our DFT code often warns that a k-mesh, which is shifted off Γ, lacks the crystal's symmetry. For 107 bulk crystals with that warning, the HSE06 gaps were within 0.1 eV of VASP's. Its effect on the slabs is untested.", "warnings": ["Nothing tests how far the two crystals would react in time, or whether this interface could be grown. Other faces, endings or oxygen contents can give very different values."], "caution": "Some of these results are doubtful; see the notes after them.", "substrate": {"formula": "ZnSnAs2", "space_group": "I-42d", "lattice_lengths_A": [5.851, 5.851, 11.709], "face": "(110)", "cells_in_the_ending": 1, "outer_planes_before_relaxing": "ZnSnAs₂, ZnSnAs₂ at 2.2 Å", "on_the_relaxed_bare_face": "each element's outermost atom lies at a depth of 0.0 Å for As, 0.7 Å for Sn and 0.8 Å for Zn", "hse06_gap_eV": 0.64, "r2scan_rvv10_gap_without_spin_orbit_coupling_eV": 0.35, "spin_orbit_coupling_included": true, "bare_ionisation_energy_eV": 5.12, "bare_electron_affinity_eV": 4.48}, "film": {"formula": "HfTe2", "space_group": "P-3m1", "lattice_lengths_A": [3.964, 3.964, 6.768], "face": "(0001)", "cells_in_the_ending": 1, "outer_planes_before_relaxing": "Te, Hf at 1.7 Å", "on_the_relaxed_bare_face": "each element's outermost atom lies at a depth of 0.0 Å for Te and 1.7 Å for Hf", "note": "The lattice lengths are the unstrained crystal's, and the bare levels the strained film's.", "bare_work_function_eV": 5.02}, "fit": "10 cells of HfTe₂(0001) on 3 of ZnSnAs₂(110), with [1-100] along [1-11], in 145.3 Å² and 192 atoms; the film is strained by +4.4% and +2.3% in the plane and −2.7% along its normal", "values": {"electron_barrier_eV": 0.52, "hole_barrier_eV": 0.13, "work_of_separation_J_per_m2": 0.23, "shortest_distance_across_A": 3.39, "interface_dipole_eV": 0.03}, "standard_errors": {"electron_barrier_eV": 0.23, "hole_barrier_eV": 0.23, "interface_dipole_eV": 0.23}, "definitions": {"electron_barrier_eV": "The substrate's conduction edge less the Fermi level.", "hole_barrier_eV": "The Fermi level less the substrate's valence edge.", "work_of_separation_J_per_m2": "The energy to part the interface into two relaxed slabs, with the film still strained.", "shortest_distance_across_A": "The shortest distance between an atom of the substrate and one of the film.", "interface_dipole_eV": "How far joining raises the film's levels against the substrate's, from where a common vacuum level puts them.", "standard_errors": "Rough allowances for tied endings, a field in a slab, charge in r²SCAN's bands or a semimetal's gap on the k-mesh. They aren't statistical, and leave out the method's own error."}, "search": ["the learned potential PET-MAD, with D3's dispersion, relaxed 32 placings, and has a work of separation of 0.24 J/m² for this one", "ZnSnAs₂ ends, before relaxing and in one cell of its face, in ZnSnAs₂, ZnSnAs₂ at 2.2 Å", "HfTe₂ ends, before relaxing and in one cell of its face, in Te, Hf at 1.7 Å"], "other_endings": [], "bonding": "shortest distance across 3.39 Å (Te–As, the film's atom first); contacts within 1.17 times their covalent radii and 0.7 Å of both atoms' shortest: none", "structure": {"cell_A": [[7.169, 0.0, 0.0], [-0.013, 20.272, 0.0], [0.0, 0.0, 48.0]], "symbols": "As Zn Sn As As Zn Sn As As Zn Sn As As Zn Sn As As Zn Sn As As Zn Sn As As Zn Sn As As Zn Sn As As Zn Sn As As Zn Sn As As Zn Sn As As Zn Sn As As Zn Sn As As Zn Sn As As Zn Sn As As Zn Sn As As Zn Sn As As Zn Sn As As Zn Sn As As Zn Sn As As Zn Sn As As Zn Sn As As Zn Sn As As Zn Sn As As Zn Sn As As Zn Sn As As Zn Sn As As Zn Sn As As Zn Sn As As Zn Sn As As Zn Sn As As Zn Sn As As Zn Sn As Te Hf Te Te Hf Te Te Hf Te Te Hf Te Te Hf Te Te Hf Te Te Hf Te Te Hf Te Te Hf Te Te Hf Te Te Hf Te Te Hf Te Te Hf Te Te Hf Te Te Hf Te Te Hf Te Te Hf Te Te Hf Te Te Hf Te Te Hf Te", "substrate_atoms": 132, "positions_from_the_learned_potential_A": [[4.86, 4.08, 6.93], [2.67, 3.09, 7.59], [0.36, 20.1, 7.56], [2.6, 0.79, 6.87], [1.25, 4.32, 9.11], [3.51, 0.04, 9.06], [5.98, 3.35, 9.18], [5.87, 0.74, 9.32], [2.34, 0.76, 11.14], [-0.0, 20.26, 11.28], [2.39, 3.39, 11.27], [4.85, 4.29, 11.37], [6.03, 0.92, 13.23], [5.97, 3.38, 13.33], [3.58, 0.0, 13.33], [1.14, 4.14, 13.43], [4.72, 4.14, 15.3], [2.39, 3.38, 15.4], [-0.0, 0.0, 15.4], [2.45, 0.92, 15.5], [1.25, 4.3, 17.37], [3.58, -0.0, 17.47], [5.97, 3.38, 17.47], [5.92, 0.77, 17.56], [2.33, 0.77, 19.44], [-0.0, 0.0, 19.54], [2.39, 3.38, 19.54], [4.83, 4.3, 19.63], [6.03, 0.92, 21.51], [5.97, 3.38, 21.6], [3.58, 0.0, 21.6], [1.14, 4.14, 21.7], [4.72, 4.13, 23.55], [2.38, 3.4, 23.7], [7.15, 20.27, 23.67], [2.44, 0.94, 23.77], [1.25, 4.32, 25.71], [1.09, 6.78, 25.87], [5.97, 3.38, 25.75], [5.9, 0.76, 25.83], [2.54, 0.63, 27.99], [0.35, 20.11, 27.36], [2.6, 3.15, 27.67], [4.97, 4.2, 28.01], [2.46, 10.83, 6.93], [0.28, 9.85, 7.59], [5.15, 6.59, 7.56], [0.21, 7.55, 6.87], [6.02, 11.08, 9.11], [1.11, 6.8, 9.06], [3.59, 10.11, 9.18], [3.48, 7.49, 9.32], [7.12, 7.52, 11.14], [4.78, 6.75, 11.28], [0.0, 10.14, 11.27], [2.46, 11.05, 11.37], [3.64, 7.68, 13.23], [3.58, 10.14, 13.33], [1.19, 6.76, 13.33], [5.91, 10.9, 13.43], [2.33, 10.9, 15.3], [-0.01, 10.14, 15.4], [4.77, 6.76, 15.4], [0.05, 7.68, 15.5], [6.02, 11.06, 17.37], [1.19, 6.76, 17.47], [3.58, 10.14, 17.47], [3.52, 7.52, 17.56], [7.11, 7.52, 19.44], [4.77, 6.76, 19.54], [-0.01, 10.14, 19.54], [2.44, 11.06, 19.63], [3.64, 7.68, 21.51], [3.58, 10.14, 21.6], [1.19, 6.76, 21.6], [5.91, 10.9, 21.7], [2.33, 10.89, 23.55], [0.0, 10.13, 23.65], [4.77, 6.74, 23.67], [0.05, 7.67, 23.79], [6.02, 11.11, 25.62], [5.89, 13.58, 25.84], [3.59, 10.13, 25.74], [3.47, 7.51, 25.81], [0.05, 7.43, 28.01], [5.08, 6.57, 27.34], [0.25, 9.86, 27.4], [2.55, 10.94, 28.01], [0.07, 17.59, 6.93], [5.05, 16.6, 7.59], [2.76, 13.34, 7.56], [4.98, 14.3, 6.87], [3.63, 17.84, 9.11], [5.89, 13.56, 9.06], [1.2, 16.86, 9.18], [1.08, 14.25, 9.32], [4.73, 14.28, 11.14], [2.39, 13.5, 11.28], [4.78, 16.9, 11.27], [0.06, 17.81, 11.37], [1.24, 14.44, 13.23], [1.18, 16.89, 13.33], [5.97, 13.51, 13.33], [3.52, 17.66, 13.43], [7.1, 17.66, 15.3], [4.77, 16.89, 15.4], [2.38, 13.51, 15.4], [4.83, 14.44, 15.5], [3.63, 17.82, 17.37], [5.97, 13.51, 17.47], [1.18, 16.89, 17.47], [1.13, 14.28, 17.56], [4.71, 14.28, 19.44], [2.38, 13.51, 19.54], [4.77, 16.89, 19.54], [0.05, 17.82, 19.63], [1.24, 14.44, 21.51], [1.18, 16.89, 21.6], [5.97, 13.51, 21.6], [3.52, 17.66, 21.7], [7.12, 17.65, 23.56], [4.78, 16.9, 23.65], [2.37, 13.51, 23.67], [4.82, 14.44, 23.77], [3.64, 17.9, 25.6], [3.52, 0.1, 25.83], [1.22, 16.91, 25.74], [1.09, 14.28, 25.82], [4.84, 14.21, 27.97], [2.68, 13.33, 27.36], [5.05, 16.65, 27.39], [0.17, 17.72, 28.0], [2.97, 17.73, 41.13], [4.18, 15.7, 39.44], [1.8, 15.7, 37.76], [2.99, 17.77, 34.5], [4.18, 15.67, 32.89], [1.83, 15.64, 31.17], [2.98, 1.51, 41.13], [4.18, 19.75, 39.44], [1.8, 19.76, 37.76], [2.98, 1.54, 34.34], [4.18, 19.74, 32.74], [1.81, 19.65, 31.09], [6.56, 19.76, 41.13], [0.59, 17.72, 39.44], [5.39, 17.73, 37.76], [6.56, 19.79, 34.42], [0.61, 17.68, 32.83], [5.38, 17.65, 31.13], [2.98, 5.57, 41.13], [4.19, 3.53, 39.44], [1.81, 3.54, 37.76], [3.02, 5.51, 34.38], [4.27, 3.51, 32.66], [1.85, 3.55, 30.92], [6.57, 3.54, 41.13], [0.6, 1.51, 39.44], [5.4, 1.51, 37.76], [6.62, 3.52, 34.32], [0.59, 1.45, 32.64], [5.39, 1.46, 30.96], [2.98, 9.62, 41.13], [4.18, 7.59, 39.44], [1.81, 7.59, 37.76], [3.02, 9.58, 34.55], [4.23, 7.62, 32.81], [1.88, 7.67, 31.1], [6.56, 7.59, 41.13], [0.6, 5.56, 39.44], [5.39, 5.57, 37.76], [6.62, 7.54, 34.48], [0.66, 5.62, 32.7], [5.43, 5.64, 31.07], [2.98, 13.67, 41.13], [4.18, 11.64, 39.44], [1.8, 11.65, 37.76], [3.01, 13.67, 34.61], [4.24, 11.63, 32.93], [1.85, 11.68, 31.26], [6.56, 11.65, 41.13], [0.6, 9.62, 39.44], [5.39, 9.62, 37.76], [6.61, 11.61, 34.59], [0.65, 9.61, 32.86], [5.44, 9.68, 31.14], [6.56, 15.7, 41.13], [0.59, 13.67, 39.44], [5.39, 13.67, 37.76], [6.57, 15.73, 34.58], [0.63, 13.68, 32.95], [5.43, 13.65, 31.29]], "relaxed_positions_A": [[4.86, 4.08, 6.93], [2.67, 3.09, 7.59], [0.36, 20.1, 7.56], [2.6, 0.79, 6.87], [1.25, 4.32, 9.11], [3.51, 0.04, 9.06], [5.98, 3.35, 9.18], [5.87, 0.74, 9.32], [2.34, 0.76, 11.14], [-0.0, 20.26, 11.28], [2.39, 3.39, 11.27], [4.85, 4.29, 11.37], [6.03, 0.92, 13.23], [5.97, 3.38, 13.33], [3.58, 0.0, 13.33], [1.14, 4.14, 13.43], [4.72, 4.14, 15.3], [2.39, 3.38, 15.4], [0.0, 0.0, 15.4], [2.45, 0.92, 15.5], [1.25, 4.3, 17.37], [3.58, 0.0, 17.47], [5.97, 3.38, 17.47], [5.92, 0.77, 17.56], [2.33, 0.77, 19.44], [0.0, 0.0, 19.54], [2.39, 3.38, 19.54], [4.83, 4.3, 19.63], [6.03, 0.92, 21.51], [5.97, 3.38, 21.6], [3.58, 0.0, 21.6], [1.14, 4.14, 21.7], [4.73, 4.13, 23.57], [2.39, 3.39, 23.67], [7.16, 20.26, 23.66], [2.45, 0.93, 23.77], [1.23, 4.36, 25.65], [1.09, 6.82, 25.85], [5.98, 3.36, 25.74], [5.91, 0.75, 25.82], [2.53, 0.66, 28.01], [0.37, 20.08, 27.34], [2.66, 3.1, 27.41], [4.94, 4.19, 27.99], [2.46, 10.83, 6.93], [0.28, 9.85, 7.59], [5.15, 6.59, 7.56], [0.21, 7.55, 6.87], [6.02, 11.08, 9.11], [1.11, 6.8, 9.06], [3.59, 10.11, 9.18], [3.48, 7.49, 9.32], [7.12, 7.52, 11.14], [4.78, 6.75, 11.28], [0.0, 10.14, 11.27], [2.46, 11.05, 11.37], [3.64, 7.68, 13.23], [3.58, 10.14, 13.33], [1.19, 6.76, 13.33], [5.91, 10.9, 13.43], [2.33, 10.9, 15.3], [-0.01, 10.14, 15.4], [4.77, 6.76, 15.4], [0.05, 7.68, 15.5], [6.02, 11.06, 17.37], [1.19, 6.76, 17.47], [3.58, 10.14, 17.47], [3.52, 7.52, 17.56], [7.11, 7.52, 19.44], [4.77, 6.76, 19.54], [-0.01, 10.14, 19.54], [2.44, 11.06, 19.63], [3.64, 7.68, 21.51], [3.58, 10.14, 21.6], [1.19, 6.76, 21.6], [5.91, 10.9, 21.7], [2.34, 10.89, 23.56], [0.0, 10.13, 23.65], [4.76, 6.74, 23.66], [0.05, 7.67, 23.78], [6.01, 11.12, 25.63], [5.9, 13.59, 25.83], [3.59, 10.11, 25.72], [3.47, 7.5, 25.8], [0.06, 7.41, 28.02], [5.1, 6.56, 27.31], [0.26, 9.84, 27.38], [2.55, 10.92, 27.99], [0.07, 17.59, 6.93], [5.05, 16.6, 7.59], [2.76, 13.34, 7.56], [4.98, 14.3, 6.87], [3.63, 17.84, 9.11], [5.89, 13.56, 9.06], [1.2, 16.86, 9.18], [1.08, 14.25, 9.32], [4.73, 14.28, 11.14], [2.39, 13.5, 11.28], [4.78, 16.9, 11.27], [0.06, 17.81, 11.37], [1.24, 14.44, 13.23], [1.18, 16.89, 13.33], [5.97, 13.51, 13.33], [3.52, 17.66, 13.43], [7.1, 17.66, 15.3], [4.77, 16.89, 15.4], [2.38, 13.51, 15.4], [4.83, 14.44, 15.5], [3.63, 17.82, 17.37], [5.97, 13.51, 17.47], [1.18, 16.89, 17.47], [1.13, 14.28, 17.56], [4.71, 14.28, 19.44], [2.38, 13.51, 19.54], [4.77, 16.89, 19.54], [0.05, 17.82, 19.63], [1.24, 14.44, 21.51], [1.18, 16.89, 21.6], [5.97, 13.51, 21.6], [3.52, 17.66, 21.7], [7.13, 17.65, 23.57], [4.79, 16.89, 23.65], [2.37, 13.51, 23.66], [4.82, 14.43, 23.77], [3.64, 17.89, 25.61], [3.52, 0.09, 25.83], [1.23, 16.89, 25.74], [1.1, 14.27, 25.82], [4.86, 14.19, 27.99], [2.71, 13.3, 27.34], [5.06, 16.64, 27.38], [0.18, 17.71, 27.99], [2.97, 17.72, 41.2], [4.18, 15.69, 39.51], [1.8, 15.7, 37.83], [2.98, 17.75, 34.53], [4.18, 15.67, 32.9], [1.83, 15.65, 31.19], [2.98, 1.51, 41.2], [4.17, 19.75, 39.51], [1.8, 19.75, 37.83], [2.98, 1.54, 34.41], [4.18, 19.75, 32.78], [1.81, 19.68, 31.12], [6.56, 19.75, 41.2], [0.59, 17.72, 39.51], [5.38, 17.72, 37.83], [6.56, 19.78, 34.46], [0.61, 17.7, 32.85], [5.38, 17.67, 31.15], [2.98, 5.56, 41.2], [4.18, 3.53, 39.51], [1.81, 3.53, 37.83], [3.02, 5.52, 34.46], [4.24, 3.54, 32.72], [1.84, 3.56, 31.01], [6.57, 3.53, 41.2], [0.6, 1.5, 39.51], [5.39, 1.51, 37.83], [6.61, 3.52, 34.41], [0.62, 1.49, 32.7], [5.4, 1.48, 31.02], [2.98, 9.61, 41.2], [4.18, 7.58, 39.51], [1.81, 7.59, 37.83], [3.03, 9.59, 34.58], [4.24, 7.61, 32.83], [1.87, 7.65, 31.14], [6.56, 7.59, 41.2], [0.6, 5.56, 39.51], [5.39, 5.56, 37.83], [6.61, 7.56, 34.52], [0.66, 5.58, 32.77], [5.45, 5.63, 31.12], [2.97, 13.67, 41.2], [4.18, 11.64, 39.51], [1.8, 11.64, 37.83], [3.0, 13.67, 34.63], [4.23, 11.65, 32.94], [1.85, 11.68, 31.26], [6.56, 11.64, 41.2], [0.6, 9.61, 39.51], [5.39, 9.61, 37.83], [6.61, 11.61, 34.62], [0.66, 9.62, 32.88], [5.44, 9.67, 31.17], [6.56, 15.7, 41.2], [0.59, 13.66, 39.51], [5.39, 13.67, 37.83], [6.57, 15.74, 34.59], [0.62, 13.67, 32.96], [5.44, 13.65, 31.29]], "largest_force_eV_per_A": 0.077}, "notes_on_the_results": {"warnings": ["The Fermi level has reached r²SCAN's own valence band, whose carriers hold it back, so the barriers are less sure. The edges are read just behind the relaxed atoms.", "HfTe₂ has few states at its Fermi level, which its faces, strain or doping can therefore move, and it's calculated without spin–orbit coupling. On this k-mesh its slab shows a gap of 0.46 eV, within which that level is unsure, and the standard errors allow half of it."]}, "run_times": ["structure search with the learned potential PET-MAD and D3 (192 atoms): 324 s on 16 vCPUs (AMD EPYC).", "r²SCAN+rVV10 potentials and edges of a bulk crystal in our DFT code (8 atoms): 6 s on 16 vCPUs (AMD EPYC).", "HSE06 band edges of a bulk crystal in our DFT code (8 atoms): 9 s on 16 vCPUs (AMD EPYC).", "r²SCAN+rVV10 relaxation of a slab in our DFT code, 3 runs (60 to 192 atoms): 58 to 637 s each on 16 vCPUs (AMD EPYC).", "r²SCAN+rVV10 single point of a slab in our DFT code, 2 runs (132 to 192 atoms): 201 to 616 s each on 60 vCPUs (Intel Xeon).", "r²SCAN+rVV10 single point of a slab in our DFT code (60 atoms): 160 s on 16 vCPUs (AMD EPYC)."]}